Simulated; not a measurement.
{"film": "amorphous Ga–Zn oxide (Ga:Zn = 1:1)", "defect": "one F in place of an O", "series": "F atoms in place of O in amorphous Ga–Zn oxide (Ga:Zn = 1:1), from site to site", "method": "Plane-wave PAW DFT in our DFT code, at the one k-point (¼, ¼, ¼) and at the film's own fixed lattice. r²SCAN found the structures, with the middle of a smooth cutoff at 330 eV in the searches and then at 540 eV. HSE06, DD-PBE0 and HISS are single points at those structures, at 510 eV. DD-PBE0 has 1/ε∞ = 0.306 of exact exchange, by the film's calculated ε∞, and HISS is a double range-separated hybrid. An even number of electrons was relaxed without spin, and then tested for a lower magnetic state in r²SCAN, but not in the hybrids. \"HSE06, relaxed\" is no single point, but has each structure converged again in HSE06. At each charge DFT relaxed starting structures about the site. Where a first round of those gave a form of the wanted sort, with an even number of electrons, a learned potential proposed more. The lowest form of that sort was taken, which needn't be the lowest in the cell. Where hops were searched, it then settled, step by step, into any lower minimum that it reaches with its charge kept, either over less than 0.2 eV or, if that minimum is no hop away, by a way no higher than its lowest hop. The film wasn't annealed about it. At +1 it's the ion F⁻ at the chosen O's site, or within 2.5 Å of it. At −1, r²SCAN searched for a form that traps two further electrons on metals, of which one lies within 4.2 Å of that site or of the ion. Where there is none, or the level (+1/−1) lies over the conduction edge, it's a shallow donor as far as this search shows, and any such trap is at most metastable. Its starts had the ion at or beside its site, so that form and level are for an ion that has had no time to diffuse away. Parting into a neutral vacancy and a distant ion is often lower, and is estimated apart, where both were calculated. That adds the vacancy's formation energy to that of the added ion that is its cell's lowest in r²SCAN, with no interaction or barrier. Charge 0 wasn't searched, since all three traps of one electron that we tested gave it to the band in a larger cell. A hop moves the defect by over 1.5 Å, or changes which anions are bonded to each other. It keeps its charge all the way, and in r²SCAN has a barrier back of at least 0.15 eV. Ways on which the charge leaves for a band weren't aimed at, and don't count. A move of under 2.5 Å counts only if the ion both loses a metal and gains one. Changing places with an O was hardly searched. A hop may only cross the void that it's in, and leaving that can take several times as much, so the lowest doesn't show how mobile it is. Its hops were aimed at places between the film's atoms. Most leave its own site vacant, though an O may move in. Those by way of a second vacancy, which may be far lower, weren't searched. A hop's barrier is r²SCAN's highest saddle over the start, with no zero-point energy or correction for images. Where it has several, those within 0.1 eV of that one were tested too, and some lower ones, as where its prefactor is large. Its rate adds the waiting time over any of them that lengthens the wait by a quarter or more in some method. An untested one may still be the slowest. A rate is along that one way, and counts no time in any minimum but the start. A hop's end may fall further. A single hop may be undone, so these aren't the activation energies of diffusion. Climbing-image nudged elastic bands (NEBs) ran towards the likeliest neighbouring minima. A saddle was sought at each hump, and any that converged was relaxed down both sides, until saddles, or NEBs with no hump, joined the two ends, or a few rounds had run. The lowest hops found are given, with each sort of end in turn. Rates are from harmonic transition-state theory with quantum modes and no thermal expansion, times Skodje and Truhlar's tunnelling factor for a parabolic barrier. A prefactor is one saddle's rate divided by exp(−barrier/kT), so it includes the zero-point energy, which the barrier leaves out. Every method's rate has r²SCAN's prefactor, in which any other mode within 15 cm⁻¹ of zero counts as 15. The modes are the whole cell's, at the lower cutoff. Structures and charges are r²SCAN's. A way that was still unjoined after a few rounds of NEBs was dropped, unless those put it under every joined hop, in which case more were run. In, Ga and Zn count as bonded to O, F or N within 2.65, 2.35 and 2.5 Å, and to Cl within 0.35 more. Two anions are bonded within 2.1 Å, or 2.3 with Cl. A metal's count of O leaves out an added O₂. Its bond to O is broken or made if it passes that length by 0.15 Å on both sides.", "film's_making": "The film is modelled by 8 cubic, periodic and stoichiometric cells of 162 atoms, with no surface and no hydrogen of their own. A learned potential cooled each from a melt, at 10 K/ps from 1,900 to 700 K, at no pressure. r²SCAN relaxed the cells to zero pressure, though a cube keeps a shear stress of about 1 GPa, and aged them: it put a vacancy (neutral, and +2) or a proton at each O, or a hydride beside each metal atom, relaxed, undid that and relaxed again, and kept any form that was over 0.04 eV lower with no O–O or metal–metal bond. A wider search can still find lower ones. A sputtered or ALD film isn't made so, and its structure may differ.", "known_errors": "At 14 sites of seven such defects in two compositions, r²SCAN's search was repeated with about twice the starts and paths. Two, of F and Cl in an O's place, found lower starts and hadn't ended. Of the others' 14 lowest barriers, eight stayed within 0.05 eV, and six fell, by 3 to 23%, so a lower hop is often missed. Converged again in cells four times as large, in r²SCAN at the lower cutoff, 13 barriers moved by 0.06 eV (root mean square; 4% of their mean), and one of them by about 20%. Another, which moves 26 atoms, didn't converge there. At the same structures, 94 r²SCAN barriers, none of them O₂'s, differed in VASP by 0.05 eV (root mean square; 4% of their mean), and the oxide ion's by 9%. Against the RPA at the same structures, 131 barriers of F, Cl, N₂ and the oxide ion differed by 8% in r²SCAN, 4% in HSE06, 5% in DD-PBE0 and 14% in HISS (root mean squares, over their mean of 1.3 eV). These defects' prefactors weren't tested, and nor was the harmonic approximation.", "lab_check": "We know of no measured barrier or rate that is surely this defect's, so these values are unchecked.", "cell": {"atoms": "Ga36 Zn36 O90", "side_Å": 12.64, "film's_density_g/cm³": 5.17}, "site": "cell 4, site 148 (Ga2Zn2), an O that was chosen at random, apart from its cell's others", "charges": [{"charge": "+1", "start": {"it_is": "a fluoride ion", "its_anions": [{"atom": "F", "its_metals_(and_how_many_O_each_has)": "Ga at 1.92 Å (3 O), Ga at 2.06 Å (4 O)", "Bader_charge_e": -0.81}]}, "search": "18 relaxations at neighbouring places, 14 NEBs and 18 saddles, some of which may be the same", "hops": [{"hop": "F moves to another place", "its_move_Å": 3.97, "its_metals": {"kept": "none", "lost": "Ga2", "gained": "Zn3"}, "from_its_site_at_the_start_and_the_end_Å": [0.3, 3.8], "an_O_ends_within_1_Å_of_where_it_was": false, "saddles_on_the_way": 2, "film's_change": {"furthest_move": "F by 3.97 Å", "move_over_0.5_Å": "1 F, 1 Ga and 2 O", "bonds_broken": "1 Ga–O and 1 Zn–O", "bonds_made": "1 Ga–O"}, "saddle": {"its_unstable_mode_moves_most": "F", "its_anions": [{"atom": "F", "its_metals_(and_how_many_O_each_has)": "Zn at 1.98 Å (3 O), Zn at 2.22 Å (4 O), Zn at 2.23 Å (4 O)", "Bader_charge_e": -0.81}], "atoms_within_3.5_Å_of_the_moving_F_xyz": "F 0.00 0.00 0.00; Zn 1.72 0.56 0.81; Zn -1.77 -1.09 -0.77; Zn -1.08 0.79 1.78; Zn 1.38 -1.79 -1.12; O -2.50 0.17 0.47; O 2.45 -0.07 -0.93; O 0.76 0.65 2.43; O -0.29 -1.76 -2.02; Zn -2.73 1.28 -1.16; Ga -0.38 -0.37 -3.32; O -2.08 0.18 -2.76; O -1.55 2.81 -1.30", "imaginary_wavenumber_cm⁻¹": 98}, "end": {"it_is": "a fluoride ion", "its_anions": [{"atom": "F", "its_metals_(and_how_many_O_each_has)": "Zn at 2.10 Å (3 O), Zn at 2.16 Å (3 O), Zn at 2.17 Å (4 O)", "Bader_charge_e": -0.8}]}, "end_over_the_start_eV": {"r²SCAN": 1.3, "HSE06": 1.38, "DD-PBE0": 1.43, "HISS": 1.5}, "barrier_eV": {"r²SCAN": 1.65, "HSE06": 1.75, "DD-PBE0": 1.79, "HISS": 1.92, "HSE06, relaxed": 1.75}, "barrier's_range_across_methods": {"eV": 0.26, "percent_of_their_mean": 15}, "zero-point_change_eV": -0.05, "rates": {"100 °C": {"prefactor_THz": 36.0, "log10_of_the_rate_per_second": {"r²SCAN": -8.8, "HSE06": -10.0, "DD-PBE0": -10.6, "HISS": -12.3, "HSE06, relaxed": -10.1}, "range_in_decades": 3.6}, "250 °C": {"prefactor_THz": 28.0, "log10_of_the_rate_per_second": {"r²SCAN": -2.5, "HSE06": -3.4, "DD-PBE0": -3.8, "HISS": -5.0, "HSE06, relaxed": -3.4}, "range_in_decades": 2.5}, "400 °C": {"prefactor_THz": 25.0, "log10_of_the_rate_per_second": {"r²SCAN": 1.0, "HSE06": 0.3, "DD-PBE0": 0.0, "HISS": -0.9, "HSE06, relaxed": 0.3}, "range_in_decades": 2.0}}, "notes": ["At the end, relaxing in HSE06 led to another structure, with a move of 0.8 Å, so that has no value."]}], "barriers_of_the_other_hops_that_were_found,_in_r²SCAN_at_the_lower_cutoff_eV": [2.15, 2.29, 2.32, 2.57], "notes": ["r²SCAN's search also met a minimum 0.21 eV under the start, with the defect 2.9 Å away and 2 of the atoms moved by over 0.5 Å."]}], "note_on_the_runs": "A run of rough relaxations has up to four, with the time of all and the steps of the longest.", "run_times": ["rough r²SCAN relaxations of a search, in our DFT code, 5 runs (162 atoms): 242 to 689 s each on 4 vCPUs (AMD EPYC, Intel Xeon).", "rough r²SCAN bands, with their saddles and descents, in our DFT code, 14 runs (162 atoms): 696 to 4,493 s each on 4 vCPUs (AMD EPYC, AMD EPYC 9755, Intel Xeon).", "r²SCAN saddle search and single point, in our DFT code (162 atoms): 272 s on 8 vCPUs (AMD EPYC 9755).", "single points in HSE06, DD-PBE0, HISS, with the search for lower states, in our DFT code, 2 runs (162 atoms): 40 to 42 s each on one H100.", "HSE06 saddle search and single point, in our DFT code (162 atoms): 22 s on one H100.", "r²SCAN relaxation and single point, in our DFT code (162 atoms): 202 s on 8 vCPUs (AMD EPYC 9755).", "HSE06 relaxation and single point, in our DFT code (162 atoms): 26 s on one H100.", "the whole cell's rough r²SCAN force constants, by finite differences, in our DFT code, 2 runs (162 atoms): 193 to 202 s each on one H100."]}